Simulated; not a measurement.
{"series": "Ar in place of Nb at the dislocations of Nb", "what_changes": "the dislocation", "about": "These values are gathered from the members' own records, and the series may have further members that aren't given here. A pair of members is compared in the methods that have both. The methods disagree on it if two put it in opposite orders, each by more than any stated margin, and it's otherwise too close to tell if one is within that margin. Signs are counted likewise. A percentage is null where the mean size is within the margin. Agreement between methods doesn't show that they're right.", "quantities": [{"quantity": "the binding energy at the best place found, in eV (positive for attraction)", "methods_and_checks": ["Plane-wave PAW DFT, on periodic arrays of dislocations 1 to 4 nm apart. PBEsol relaxed the structures, or RPBE those of Fe, Co and Ni, and the other methods are single points. This kind of calculation narrowly missed its check against measurements. r²SCAN gave 9 of 13 bindings within a factor of 1.5 (median error 18%), while H in Al, N in Fe, O in Ta and Ag in Al were 36 to 70% too weak. Differences between like cases had 13 of 16 signs right, but a median error of 53%, where 50% was allowed. That covers only the hosts Al, Fe, Ni, Cu, Ag, Ta and W."], "members": [{"member": "1/2⟨111⟩ edge dislocation", "PBEsol": 1.02, "r²SCAN": 1.12, "RPBE": 1.2}, {"member": "1/2⟨111⟩ screw dislocation", "PBEsol": 0.57, "r²SCAN": 0.53, "RPBE": 0.6}, {"member": "1/2⟨111⟩ 71° mixed dislocation", "PBEsol": 0.89, "r²SCAN": 0.89, "RPBE": 0.8}], "agreement": {"margin": 0.03, "all methods": {"on_each_member's_sign": {"agree": 3, "disagree": 0}, "on_each_pair's_order": {"agree": 3, "disagree": 0}}, "r²SCAN against PBEsol": {"on_each_member's_sign": {"agree": 3, "disagree": 0}, "on_each_pair's_order": {"agree": 3, "disagree": 0}, "mean_difference": 0.02, "mean_absolute_difference_as_percent_of_the_mean_size": 5.6, "mean_absolute_difference_in_changes_between_members_as_percent_of_their_mean_size": 31.1}, "RPBE against PBEsol": {"on_each_member's_sign": {"agree": 3, "disagree": 0}, "on_each_pair's_order": {"agree": 3, "disagree": 0}, "mean_difference": 0.04, "mean_absolute_difference_as_percent_of_the_mean_size": 12.1, "mean_absolute_difference_in_changes_between_members_as_percent_of_their_mean_size": 60.0}}}]}